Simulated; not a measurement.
{"material": "P4₂/mnm IrO₂(110) on P4mm BaTiO₃(100)", "family": "metals on semiconductors and insulators", "design": {"substrate": "BaTiO3", "film": "IrO2", "fit": 1}, "method": "One abrupt interface between two stoichiometric slabs in vacuum, at 0 K, with the film strained to the substrate. Indices are on the axes of each space group's standard setting. Each crystal was relaxed beforehand in r²SCAN+rVV10 in VASP. The learned potential PET-MAD ranked its faces and endings, and with D3 chose the arrangement, and but for magnetic metals and some other magnets set the film's thinning and inner displacements and each slab's far face, which DFT holds as they are. r²SCAN+rVV10 in our DFT code (PAW, 480 eV, dipole correction) relaxed up to 6 Å on each side of the interface, and the same atoms of each slab alone, for up to three pairs of endings. The values are those of the pair with the highest work of separation less the cost of its two cuts, which is the potential's less what the bare slabs gain in DFT. Band edges are those of the unstrained bulk crystals in HSE06, plus any spin–orbit shift from r²SCAN in VASP, lined up by the atoms' potentials in each slab's middle, and followed to the interface along any field there.", "check_against_measurements": {"summary": "The barriers were compared with published measurements on 249 pairs, whatever face was measured and with a pair's two barriers related by its measured gap, and were 0.45 eV off for electrons and 0.53 for holes (root mean square), with the largest misses on wide gaps. Their differences between two substrates under one metal beat predicting none, though for electrons only narrowly without the gaps of over 5 eV, but those between two metals on one substrate didn't: they were 0.44 eV off against 0.38, though 70% of those measured at 0.2 eV or more had the right sign. The works were compared with those of 62 pairs, mostly from liquid drops on ceramics or glass and then raised by 28% (the median by which the solid metals' calculated surface energies exceed their liquids' measured surface tensions), and were 0.76 J/m² too high on average, most of all on nitrides, SiC and diamond, and their differences were worse than predicting none (1.04 against 0.54 J/m²). The dipole is unchecked. Where two metals' barriers were calculated to differ by 0.65 eV or more, the measured difference was typically a third of that, so a ranking of metals is the calculation's, and may not hold in real contacts. The 25 electron barriers that were calculated at 0.6 eV or less, with 1.5 eV or more for holes, were 0.5 eV too low on average. About a fifth of the library was added after this comparison: most of its magnets, ordered alloys and semimetals, every crystal of over 24 atoms, and those with Pr, Nd or a noble gas. Eleven electron barriers with those metals, seven of them Cr's, were then 0.77 eV off, or 0.43 without Cr on BN, which was 2.2 eV too low. Three more were stopped unfinished.", "properties": {"electron barrier": {"bar": "missed, with an error in a change of substrate of 0.63 eV, against a bar of 0.40 and 1.31 for predicting no change", "least_change_taken_as_resolved": "0.65 eV"}, "hole barrier": {"bar": "missed, with an error in a change of substrate of 0.80 eV, against a bar of 0.40 and 1.71 for predicting no change", "least_change_taken_as_resolved": "0.8 eV"}}, "failed": {"a barrier's change between two metals on one substrate": "an error of 0.44 eV, against a bar of 0.40 and 0.38 for predicting no change", "work of separation": "an error in a change of 1.04 J/m², against a bar of 0.45 and 0.54 for predicting no change"}}, "known_limit": "Against measurements of liquid metals on crystals with a gap, this method's works of separation did worse than predicting no change. They are those of ideal, clean faces, and can be many times the measured ones, above all on diamond, SiC and nitrides.", "warnings": ["Nothing tests how far the two crystals would react in time, or whether this interface could be grown. Other faces, endings or oxygen contents can give very different values."], "caution": "Some of these results are doubtful; see the notes after them.", "substrate": {"formula": "BaTiO3", "space_group": "P4mm", "lattice_lengths_A": [3.976, 3.976, 4.038], "face": "(100)", "cells_in_the_ending": 1, "outer_planes_before_relaxing": "TiO₂, BaO at 2.0 Å", "on_the_relaxed_bare_face": "each element's outermost atom lies at a depth of 0.0 Å for O, 0.1 Å for Ti and 1.9 Å for Ba", "hse06_gap_eV": 3.28, "r2scan_rvv10_gap_without_spin_orbit_coupling_eV": 2.21, "spin_orbit_coupling_included": true, "bare_ionisation_energy_eV": 7.46, "bare_electron_affinity_eV": 4.17}, "film": {"formula": "IrO2", "space_group": "P4_2/mnm", "lattice_lengths_A": [4.47, 4.47, 3.159], "face": "(110)", "cells_in_the_ending": 1, "outer_planes_before_relaxing": "O, Ir₂O₂ at 1.2 Å, O at 2.4 Å", "on_the_relaxed_bare_face": "each element's outermost atom lies at a depth of 0.0 Å for O and 1.2 Å for Ir", "note": "The lattice lengths are the unstrained crystal's, and the bare levels the strained film's.", "bare_work_function_eV": 6.03}, "fit": "4 cells of IrO₂(110) on 5 of BaTiO₃(100), with [1-1-2] along [02-1], in 80.3 Å² and 221 atoms; the film is strained by +1.0% and −0.5% in the plane and +0.2% along its normal", "values": {"electron_barrier_eV": 1.26, "hole_barrier_eV": 2.02, "work_of_separation_J_per_m2": 2.15, "shortest_distance_across_A": 1.91, "interface_dipole_eV": 0.6}, "standard_errors": {}, "definitions": {"electron_barrier_eV": "The substrate's conduction edge less the Fermi level.", "hole_barrier_eV": "The Fermi level less the substrate's valence edge.", "work_of_separation_J_per_m2": "The energy to part the interface into two relaxed slabs, with the film still strained.", "shortest_distance_across_A": "The shortest distance between an atom of the substrate and one of the film.", "interface_dipole_eV": "How far joining raises the film's levels against the substrate's, from where a common vacuum level puts them."}, "search": ["the learned potential PET-MAD, with D3's dispersion, relaxed 32 placings of 2 pairs of endings, and has a work of separation of 2.06 J/m² for this one", "BaTiO₃ ends, before relaxing and in one cell of its face, in TiO₂, BaO at 2.0 Å", "IrO₂ ends, before relaxing and in one cell of its face, in O, Ir₂O₂ at 1.2 Å, O at 2.4 Å"], "other_endings": ["in the same DFT with BaTiO₃ ending in BaO, TiO₂ at 2.0 Å, which ranks 1.33 J/m² behind: electron barrier 2.65 eV, hole barrier 0.64 eV, dipole +2.84 eV and work of separation 0.83 J/m², with a bare ionisation energy of 3.83 eV for BaTiO₃ and O–Ba nearest across (its joined cell's furthest atom, of O, moved 0.17 Å; less sure, for charge in r²SCAN's own bands)"], "bonding": "shortest distance across 1.91 Å (O–Ti, the film's atom first); contacts within 1.17 times their covalent radii and 0.7 Å of both atoms' shortest: O–Ti 6.2 per nm² at 1.91–2.48 Å, Ir–O 5.0 per nm² at 1.99–2.02 Å", "structure": {"cell_A": [[-7.952, 4.038, 0.0], [-3.976, -8.076, 0.0], [0.0, 0.0, 44.8]], "symbols": "Ba O Ti O O Ba O Ti O O Ba O Ti O O Ba O Ti O O Ba O Ti O O Ba O Ti O O Ba O Ti O O Ba O Ti O O Ba O Ti O O Ba O Ti O O Ba O Ti O O Ba O Ti O O Ba O Ti O O Ba O Ti O O Ba O Ti O O Ba O Ti O O Ba O Ti O O Ba O Ti O O Ba O Ti O O Ba O Ti O O Ba O Ti O O Ba O Ti O O Ba O Ti O O Ba O Ti O O Ba O Ti O O O Ir Ir O O O O Ir Ir O O O O Ir Ir O O O O Ir Ir O O O O Ir Ir O O O O Ir Ir O O O O Ir Ir O O O O Ir Ir O O O O Ir Ir O O O O Ir Ir O O O O Ir Ir O O O O Ir Ir O O O O Ir Ir O O O O Ir Ir O O O O Ir Ir O O O O Ir Ir O O O", "substrate_atoms": 125, "positions_from_the_learned_potential_A": [[-7.94, -4.02, 6.64], [-5.97, -2.07, 6.59], [-5.95, -1.96, 8.49], [-5.97, -0.07, 8.5], [-7.96, -2.06, 8.5], [-7.95, -4.02, 10.54], [-5.97, -2.07, 10.53], [-5.96, -1.95, 12.5], [-5.96, -0.08, 12.5], [-7.95, -2.06, 12.5], [-7.95, -4.03, 14.49], [-5.96, -2.06, 14.49], [-5.96, -1.95, 16.48], [-5.96, -0.08, 16.48], [-7.95, -2.06, 16.48], [-7.95, -4.03, 18.47], [-5.96, -2.06, 18.47], [-5.97, -1.97, 20.35], [-5.93, -0.13, 20.5], [-7.87, -2.08, 20.51], [-7.89, -4.03, 22.47], [-6.01, -1.97, 22.9], [-5.47, -2.24, 24.69], [-5.79, -0.62, 25.49], [-8.53, -1.79, 25.52], [-7.94, 0.02, 6.64], [-5.97, 1.97, 6.59], [-5.95, 2.07, 8.49], [-9.94, -4.11, 8.5], [-7.96, 1.98, 8.5], [-7.95, 0.01, 10.54], [-5.97, 1.97, 10.53], [-5.96, 2.09, 12.5], [-9.94, -4.12, 12.5], [-7.95, 1.97, 12.5], [-7.95, 0.01, 14.49], [-5.96, 1.97, 14.49], [-5.96, 2.09, 16.48], [-9.94, -4.12, 16.48], [-7.95, 1.97, 16.48], [-7.95, 0.01, 18.47], [-5.96, 1.97, 18.47], [-6.01, 2.11, 20.52], [-9.95, -4.12, 20.5], [-7.94, 1.97, 20.46], [-7.87, -0.06, 22.45], [-5.99, 1.92, 22.43], [-6.13, 2.39, 24.46], [-9.95, -3.96, 24.18], [-7.98, 2.01, 24.22], [-3.97, -4.02, 6.64], [-2.0, -2.07, 6.59], [-1.97, -1.96, 8.49], [-1.99, -0.07, 8.5], [-3.98, -2.06, 8.5], [-3.97, -4.02, 10.54], [-1.99, -2.07, 10.53], [-1.99, -1.95, 12.5], [-1.99, -0.08, 12.5], [-3.98, -2.06, 12.5], [-3.98, -4.03, 14.49], [-1.99, -2.06, 14.49], [-1.99, -1.95, 16.48], [-1.99, -0.08, 16.48], [-3.98, -2.06, 16.48], [-3.98, -4.03, 18.47], [-1.99, -2.06, 18.47], [-2.01, -1.94, 20.5], [-2.01, -0.09, 20.41], [-4.0, -2.1, 20.52], [-4.05, -4.09, 22.41], [-1.95, -1.96, 22.4], [-1.87, -2.37, 24.41], [-2.32, 0.6, 25.44], [-3.71, -1.97, 24.32], [-3.97, 0.02, 6.64], [-5.97, -6.11, 6.59], [-5.95, -6.0, 8.49], [-5.97, -4.11, 8.5], [-3.98, 1.98, 8.5], [-3.97, 0.01, 10.54], [-5.97, -6.1, 10.53], [-5.96, -5.99, 12.5], [-5.96, -4.12, 12.5], [-3.98, 1.97, 12.5], [-3.98, 0.01, 14.49], [-5.96, -6.1, 14.49], [-5.96, -5.99, 16.48], [-5.96, -4.12, 16.48], [-3.98, 1.97, 16.48], [-3.98, 0.01, 18.47], [-5.96, -6.1, 18.47], [-6.06, -6.0, 20.49], [-5.96, -4.08, 20.47], [-3.98, 2.0, 20.45], [-3.96, 0.06, 22.59], [-5.94, -6.17, 22.28], [-6.64, -5.66, 25.26], [-5.94, -4.23, 24.35], [-4.26, 2.05, 24.41], [-3.97, -8.06, 6.64], [-9.95, -2.07, 6.59], [-9.92, -1.96, 8.49], [-9.94, -0.07, 8.5], [-3.98, -6.1, 8.5], [-3.97, -8.06, 10.54], [-9.94, -2.07, 10.53], [-9.94, -1.95, 12.5], [-9.94, -0.08, 12.5], [-3.98, -6.1, 12.5], [-3.98, -8.06, 14.49], [-9.94, -2.06, 14.49], [-9.94, -1.95, 16.48], [-9.94, -0.08, 16.48], [-3.98, -6.1, 16.48], [-3.98, -8.06, 18.47], [-9.94, -2.06, 18.47], [-10.0, -1.94, 20.49], [-9.9, -0.09, 20.48], [-3.91, -6.09, 20.44], [-4.08, -8.0, 22.45], [-9.94, -2.03, 22.48], [-9.99, -2.01, 24.53], [-2.04, -4.11, 24.18], [-3.55, -6.24, 25.45], [-2.67, 0.68, 38.21], [-7.64, -4.38, 36.97], [-5.15, -6.9, 37.06], [-5.77, -5.03, 37.09], [-6.54, -2.72, 37.1], [-2.67, 0.66, 35.8], [-7.63, -4.4, 35.06], [-2.67, 0.66, 33.86], [-6.14, -3.88, 33.85], [-6.75, -2.02, 33.86], [-5.54, -5.75, 33.86], [-7.64, -4.39, 32.63], [-2.67, 0.66, 31.89], [-7.63, -4.39, 30.7], [-5.15, -6.91, 30.65], [-5.76, -5.04, 30.69], [-6.53, -2.72, 30.67], [-2.67, 0.67, 29.42], [-7.61, -4.44, 28.78], [-2.62, 0.59, 27.42], [-6.14, -3.87, 27.58], [-6.75, -2.03, 27.6], [-5.54, -5.76, 27.26], [-7.62, -4.44, 26.37], [-3.67, -6.39, 38.21], [-4.66, -3.37, 36.97], [-10.12, -1.85, 37.06], [-2.78, -4.02, 37.09], [-3.55, -1.71, 37.1], [-3.66, -6.4, 35.8], [-4.65, -3.39, 35.06], [-3.66, -6.41, 33.86], [-3.16, -2.88, 33.85], [-3.77, -1.01, 33.86], [-2.56, -4.74, 33.86], [-4.65, -3.38, 32.63], [-3.66, -6.41, 31.89], [-4.65, -3.38, 30.69], [-10.13, -1.86, 30.66], [-2.78, -4.04, 30.69], [-3.55, -1.71, 30.66], [-3.68, -6.41, 29.42], [-4.63, -3.4, 28.76], [-3.63, -6.43, 27.44], [-3.17, -2.89, 27.52], [-3.75, -1.04, 27.49], [-2.54, -4.77, 27.45], [-4.72, -3.25, 26.34], [-8.64, -1.34, 38.21], [-1.68, -2.36, 36.97], [-7.14, -0.84, 37.06], [-7.75, 1.03, 37.09], [-0.57, -0.7, 37.1], [-8.63, -1.36, 35.8], [-1.67, -2.38, 35.06], [-8.63, -1.36, 33.86], [-8.13, 2.17, 33.85], [-0.79, -0.0, 33.86], [-7.53, 0.31, 33.86], [-1.67, -2.37, 32.63], [-8.63, -1.36, 31.89], [-1.67, -2.37, 30.68], [-7.14, -0.85, 30.66], [-7.75, 1.01, 30.69], [-0.57, -0.7, 30.66], [-8.65, -1.32, 29.45], [-1.66, -2.4, 28.73], [-8.62, -1.43, 27.48], [-8.11, 2.12, 27.52], [-0.74, -0.04, 27.5], [-7.53, 0.25, 27.44], [-1.69, -2.34, 26.3], [-5.66, -0.33, 38.21], [-6.65, 2.69, 36.97], [-4.16, 0.16, 37.06], [-4.77, 2.04, 37.09], [-9.52, -3.73, 37.1], [-5.65, -0.35, 35.8], [-6.64, 2.67, 35.06], [-5.65, -0.35, 33.86], [-9.13, -4.89, 33.85], [-9.73, -3.03, 33.86], [-4.55, 1.32, 33.86], [-6.64, 2.68, 32.63], [-5.65, -0.35, 31.89], [-6.64, 2.67, 30.69], [-4.16, 0.16, 30.66], [-4.76, 2.02, 30.69], [-9.52, -3.73, 30.67], [-5.65, -0.32, 29.43], [-6.63, 2.61, 28.75], [-5.65, -0.4, 27.45], [-9.1, -4.96, 27.57], [-9.72, -3.09, 27.57], [-4.5, 1.26, 27.41], [-6.55, 2.53, 26.32]], "relaxed_positions_A": [[-7.94, -4.02, 6.64], [-5.97, -2.07, 6.59], [-5.95, -1.96, 8.49], [-5.97, -0.07, 8.5], [-7.96, -2.06, 8.5], [-7.95, -4.02, 10.54], [-5.97, -2.07, 10.53], [-5.96, -1.95, 12.5], [-5.96, -0.08, 12.5], [-7.95, -2.06, 12.5], [-7.95, -4.03, 14.49], [-5.96, -2.06, 14.49], [-5.96, -1.95, 16.48], [-5.96, -0.08, 16.48], [-7.95, -2.06, 16.48], [-7.95, -4.03, 18.47], [-5.96, -2.06, 18.47], [-5.96, -1.97, 20.35], [-5.94, -0.13, 20.49], [-7.89, -2.08, 20.51], [-7.89, -4.02, 22.45], [-6.0, -1.95, 22.9], [-5.47, -2.24, 24.68], [-5.79, -0.61, 25.46], [-8.5, -1.8, 25.49], [-7.94, 0.02, 6.64], [-5.97, 1.97, 6.59], [-5.95, 2.07, 8.49], [-9.94, -4.11, 8.5], [-7.96, 1.98, 8.5], [-7.95, 0.01, 10.54], [-5.97, 1.97, 10.53], [-5.96, 2.09, 12.5], [-9.94, -4.12, 12.5], [-7.95, 1.97, 12.5], [-7.95, 0.01, 14.49], [-5.96, 1.97, 14.49], [-5.96, 2.09, 16.48], [-9.94, -4.12, 16.48], [-7.95, 1.97, 16.48], [-7.95, 0.01, 18.47], [-5.96, 1.97, 18.47], [-5.99, 2.11, 20.5], [-9.95, -4.12, 20.5], [-7.95, 1.98, 20.45], [-7.88, -0.06, 22.44], [-6.01, 1.93, 22.43], [-6.14, 2.39, 24.44], [-9.95, -3.96, 24.19], [-7.98, 2.02, 24.22], [-3.97, -4.02, 6.64], [-2.0, -2.07, 6.59], [-1.97, -1.96, 8.49], [-1.99, -0.07, 8.5], [-3.98, -2.06, 8.5], [-3.97, -4.02, 10.54], [-1.99, -2.07, 10.53], [-1.99, -1.95, 12.5], [-1.99, -0.08, 12.5], [-3.98, -2.06, 12.5], [-3.98, -4.03, 14.49], [-1.99, -2.06, 14.49], [-1.99, -1.95, 16.48], [-1.99, -0.08, 16.48], [-3.98, -2.06, 16.48], [-3.98, -4.03, 18.47], [-1.99, -2.06, 18.47], [-1.98, -1.94, 20.49], [-2.01, -0.09, 20.42], [-4.01, -2.09, 20.51], [-4.04, -4.09, 22.4], [-1.95, -1.98, 22.4], [-1.88, -2.37, 24.41], [-2.29, 0.6, 25.41], [-3.71, -1.95, 24.32], [-3.97, 0.02, 6.64], [-5.97, -6.11, 6.59], [-5.95, -6.0, 8.49], [-5.97, -4.11, 8.5], [-3.98, 1.98, 8.5], [-3.97, 0.01, 10.54], [-5.97, -6.1, 10.53], [-5.96, -5.99, 12.5], [-5.96, -4.12, 12.5], [-3.98, 1.97, 12.5], [-3.98, 0.01, 14.49], [-5.96, -6.1, 14.49], [-5.96, -5.99, 16.48], [-5.96, -4.12, 16.48], [-3.98, 1.97, 16.48], [-3.98, 0.01, 18.47], [-5.96, -6.1, 18.47], [-6.04, -6.0, 20.49], [-5.97, -4.08, 20.47], [-3.99, 2.0, 20.45], [-3.97, 0.05, 22.56], [-5.95, -6.17, 22.3], [-6.65, -5.68, 25.17], [-5.94, -4.2, 24.33], [-4.27, 2.03, 24.36], [-3.97, -8.06, 6.64], [-9.95, -2.07, 6.59], [-9.92, -1.96, 8.49], [-9.94, -0.07, 8.5], [-3.98, -6.1, 8.5], [-3.97, -8.06, 10.54], [-9.94, -2.07, 10.53], [-9.94, -1.95, 12.5], [-9.94, -0.08, 12.5], [-3.98, -6.1, 12.5], [-3.98, -8.06, 14.49], [-9.94, -2.06, 14.49], [-9.94, -1.95, 16.48], [-9.94, -0.08, 16.48], [-3.98, -6.1, 16.48], [-3.98, -8.06, 18.47], [-9.94, -2.06, 18.47], [-9.98, -1.94, 20.48], [-9.91, -0.09, 20.48], [-3.92, -6.09, 20.45], [-4.08, -8.0, 22.44], [-9.94, -2.03, 22.49], [-9.98, -2.01, 24.52], [-2.05, -4.11, 24.19], [-3.54, -6.24, 25.45], [-2.64, 0.65, 38.19], [-7.61, -4.41, 36.95], [-5.12, -6.93, 37.04], [-5.73, -5.06, 37.07], [-6.5, -2.75, 37.08], [-2.64, 0.63, 35.78], [-7.6, -4.43, 35.03], [-2.63, 0.63, 33.84], [-6.11, -3.91, 33.83], [-6.72, -2.05, 33.84], [-5.51, -5.78, 33.84], [-7.61, -4.42, 32.61], [-2.64, 0.63, 31.87], [-7.6, -4.42, 30.68], [-5.12, -6.94, 30.64], [-5.72, -5.07, 30.67], [-6.5, -2.75, 30.67], [-2.64, 0.62, 29.42], [-7.59, -4.46, 28.76], [-2.59, 0.58, 27.41], [-6.1, -3.91, 27.57], [-6.72, -2.07, 27.57], [-5.48, -5.79, 27.36], [-7.57, -4.52, 26.36], [-3.64, -6.42, 38.19], [-4.63, -3.4, 36.95], [-10.09, -1.88, 37.04], [-2.75, -4.05, 37.07], [-3.52, -1.74, 37.08], [-3.63, -6.43, 35.78], [-4.62, -3.42, 35.03], [-3.63, -6.44, 33.84], [-3.13, -2.9, 33.83], [-3.74, -1.04, 33.84], [-2.53, -4.77, 33.84], [-4.62, -3.41, 32.61], [-3.63, -6.43, 31.87], [-4.62, -3.41, 30.67], [-10.09, -1.89, 30.65], [-2.74, -4.06, 30.67], [-3.52, -1.74, 30.66], [-3.63, -6.45, 29.42], [-4.6, -3.41, 28.75], [-3.59, -6.45, 27.43], [-3.14, -2.91, 27.52], [-3.73, -1.06, 27.46], [-2.51, -4.78, 27.46], [-4.68, -3.29, 26.33], [-8.61, -1.37, 38.19], [-1.65, -2.39, 36.95], [-7.11, -0.87, 37.04], [-7.72, 1.0, 37.07], [-0.54, -0.73, 37.08], [-8.6, -1.38, 35.78], [-1.64, -2.41, 35.03], [-8.6, -1.39, 33.84], [-8.1, 2.14, 33.83], [-0.76, -0.03, 33.84], [-7.5, 0.28, 33.84], [-1.64, -2.4, 32.61], [-8.6, -1.39, 31.87], [-1.64, -2.4, 30.66], [-7.11, -0.88, 30.65], [-7.71, 0.98, 30.67], [-0.54, -0.73, 30.66], [-8.61, -1.36, 29.44], [-1.63, -2.42, 28.72], [-8.59, -1.45, 27.47], [-8.08, 2.1, 27.52], [-0.7, -0.06, 27.47], [-7.51, 0.23, 27.45], [-1.66, -2.36, 26.3], [-5.62, -0.36, 38.19], [-6.62, 2.66, 36.95], [-4.13, 0.14, 37.04], [-4.74, 2.01, 37.07], [-9.49, -3.76, 37.08], [-5.62, -0.38, 35.78], [-6.61, 2.64, 35.03], [-5.62, -0.38, 33.84], [-9.1, -4.92, 33.83], [-9.7, -3.06, 33.84], [-4.52, 1.29, 33.84], [-6.61, 2.65, 32.61], [-5.62, -0.38, 31.87], [-6.61, 2.64, 30.67], [-4.12, 0.13, 30.65], [-4.73, 1.99, 30.68], [-9.48, -3.76, 30.66], [-5.61, -0.36, 29.43], [-6.6, 2.59, 28.74], [-5.62, -0.42, 27.44], [-9.07, -4.99, 27.56], [-9.68, -3.12, 27.54], [-4.49, 1.23, 27.43], [-6.53, 2.52, 26.31]], "largest_force_eV_per_A": 0.041}, "notes_on_the_results": {"warnings": ["The joined cell has rearranged, moving an atom of O in BaTiO₃ by 1.2 Å, and another search could end elsewhere.", "The crystals have begun to react or mix, and the values include that. These atoms have lost at least half of their shortest bonds to their own crystal, and are bonded to the other: 2 O of BaTiO₃ (from Ti to Ir)."]}, "run_times": ["structure search with the learned potential PET-MAD and D3 (221 atoms): 1,059 s on 16 vCPUs (AMD EPYC).", "r²SCAN+rVV10 potentials and edges of a bulk crystal in our DFT code (5 atoms): 7 s on 16 vCPUs (Intel Xeon).", "HSE06 band edges of a bulk crystal in our DFT code (5 atoms): 14 s on 16 vCPUs (Intel Xeon).", "r²SCAN+rVV10 relaxation of a slab in our DFT code, 5 runs (96 to 221 atoms): 80 to 1,854 s each on 16 vCPUs (Intel Xeon).", "r²SCAN+rVV10 single point of a slab in our DFT code, 2 runs (221 atoms): 391 to 409 s each on 60 vCPUs (AMD EPYC, Intel Xeon).", "r²SCAN+rVV10 single point of a slab in our DFT code, 3 runs (96 to 125 atoms): 100 to 353 s each on 16 vCPUs (Intel Xeon)."]}